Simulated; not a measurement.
{"formula": "Y4Ir4Ga", "space_group": "C2/m", "property": "plasma frequency and Fermi velocity", "method": {"name": "r²SCAN", "program": "The DFT code and BoltzTraP2 26.3.1", "known_error": "In our tests on 28 metals, its plasma frequencies missed the measured ones by 13% in the median and were mostly too high, most of all in the magnets Fe and FeSn, at 1.7 and 2.6 times the measured."}, "notes": ["BoltzTraP2 interpolated the bands from 2225 irreducible k-points. The sums over the Fermi surface are at 300 K, without spin–orbit coupling. The plasma frequency is Drude's, unscreened. All electrons are taken to have one mean free path λ, which isn't calculated. Correlations that make electrons heavier are left out."], "structure": {"cell": {"a": 10.426, "b": 4.095, "c": 9.463, "beta": 111.13}, "sites": [["Y", "4i", 0.1089, 0, 0.3863], ["Y", "4i", 0.2461, 0, 0.8355], ["Ir", "4i", 0.39, 0, 0.3787], ["Ir", "4i", 0.458, 0, 0.1359], ["Ga", "2a", 0, 0, 0]], "relaxed_in": "r²SCAN", "starting_structure": "a guess, made by putting other elements into another crystal's structure, and relaxing or resizing it with learned potentials"}, "values": {"plasma_frequency_eV": 2.76, "rms_fermi_velocity_1e5_m_per_s": 3.5, "resistivity_times_mean_free_path_1e-16_ohm_m2": 25.3, "lowest_plasma_frequency_eV": 1.93, "highest_plasma_frequency_eV": 3.51, "resistivity_times_mean_free_path_along_best_axis_1e-16_ohm_m2": 17.1, "resistivity_times_mean_free_path_along_worst_axis_1e-16_ohm_m2": 43.2}, "ground_state": {"method": "r²SCAN", "program": "dft", "energy_above_hull_meV_per_atom": 10, "magnetic_order": "none"}, "notes_on_the_results": {"notes": ["The plasma frequency is 3.51 eV along b, 2.60 at 2° from the normal to the bc plane and 1.93 at 2° from c, with a root mean square of 2.76. On their own k-mesh, these sums have 0.50 states per eV and atom at the Fermi level.", "The resistivity times λ is 17.1 × 10⁻¹⁶ Ω m² along b, 27.3 normal to the bc plane and 43.2 along c, with a harmonic mean of 25.3."]}, "run_times": {"this_property": ["r²SCAN single point with band energies, 8 runs (9 atoms, 240 k-points): from 9 s (bands at 111 k-points) to 27 s (bands at 1,112 k-points) on 16 vCPUs (AMD EPYC), summing to 2.5 min.", "BoltzTraP2, band interpolation and Boltzmann transport, 4 runs (9 atoms, 6 bands): from 3 s (111 irreducible k-points) to 29 s (2,225 irreducible k-points) on 4 vCPUs (AMD EPYC), summing to 41 s.", "Together these used 44 vCPU-minutes."]}}